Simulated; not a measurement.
{"series": "Paramagnetic pairs with C on a site of Si in 3C-SiC, at the charge +1", "what_changes": "its partner (a small v is a vacancy)", "about": "These values are gathered from the members' own records, and the series may have further members that aren't given here. A pair of members is compared in the methods that have both. The methods disagree on it if two put it in opposite orders, each by more than any stated margin, and it's otherwise too close to tell if one is within that margin. Signs are counted likewise. A percentage is null where the mean size is within the margin. Agreement between methods doesn't show that they're right.", "quantities": [{"quantity": "the principal hyperfine coupling of ¹³C, for the shell and along the axis where it's largest in HSE06, in MHz", "methods_and_checks": ["These are calculated by DFT in VASP, in HSE06, a dielectric-dependent PBE0, r²SCAN and PBEsol, all at HSE06's static structure, with no spin–orbit coupling. Even in the hybrids, a small isotropic part can be off by tens of per cent or more for that reason, as each record's tests on radicals show. Each cell has one k-point. For the same spin density a coupling goes as 1/S. Against measured couplings, HSE06's median error in size was 7% for nuclei other than transition-metal guests' own, which passed our check, and 39% for those, which missed it: d³ and d⁵ ions were too small, and the d⁷ and d⁸ ions of Co, Ni and Cu too large."], "members": [{"member": "C_Si, S = 1/2", "note": "its own record has a further note", "HSE06": 224.0, "DD-PBE0": 211.0, "r²SCAN": 283.0}, {"member": "O_C, S = 1/2", "note": "its own record has a further note", "HSE06": 171.0, "DD-PBE0": 145.0, "r²SCAN": 216.0}]}, {"quantity": "the principal hyperfine coupling of ²⁹Si, for the shell and along the axis where it's largest in HSE06, in MHz", "methods_and_checks": ["These are calculated by DFT in VASP, in HSE06, a dielectric-dependent PBE0, r²SCAN and PBEsol, all at HSE06's static structure, with no spin–orbit coupling. Even in the hybrids, a small isotropic part can be off by tens of per cent or more for that reason, as each record's tests on radicals show. Each cell has one k-point. For the same spin density a coupling goes as 1/S. Against measured couplings, HSE06's median error in size was 7% for nuclei other than transition-metal guests' own, which passed our check, and 39% for those, which missed it: d³ and d⁵ ions were too small, and the d⁷ and d⁸ ions of Co, Ni and Cu too large."], "members": [{"member": "C_Si, S = 1/2", "note": "its own record has a further note", "HSE06": 33.7, "DD-PBE0": 30.5, "r²SCAN": 33.8}, {"member": "O_C, S = 1/2", "note": "its own record has a further note", "HSE06": -56.4, "DD-PBE0": -49.6, "r²SCAN": -55.8}]}]}